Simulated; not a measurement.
{"material": "Fm-3m Ar(100) on I4/mmm Sr₃Ti₂O₇(001)", "family": "junctions of semiconductors and insulators", "design": {"substrate": "Sr3Ti2O7", "film": "Ar", "fit": 1}, "method": "One abrupt interface between two stoichiometric slabs in vacuum, at 0 K, with the film strained to the substrate. Indices are on the axes of each space group's standard setting. Each crystal was relaxed beforehand in r²SCAN+rVV10 in VASP. The learned potential PET-MAD ranked its faces and endings, and with D3 chose the arrangement, and but for magnetic metals and some other magnets set the film's thinning and inner displacements and each slab's far face, which DFT holds as they are. r²SCAN+rVV10 in our DFT code (PAW, 480 eV, dipole correction) relaxed up to 6 Å on each side of the interface, and the same atoms of each slab alone, for up to three pairs of endings. The values are those of the pair with the highest work of separation less the cost of its two cuts, which is the potential's less what the bare slabs gain in DFT. Band edges are those of the unstrained bulk crystals in HSE06, plus any spin–orbit shift from r²SCAN in VASP, lined up by the atoms' potentials in each slab's middle, and followed to the interface along any field there.", "check_against_measurements": {"summary": "The valence offsets were compared with published measurements on 103 pairs, whatever face was measured, and the conduction offsets on 40, many of them derived from measured gaps. They were 0.91 and 0.93 eV off (root mean square). Half of the valence offsets were within 0.38 eV, but 19 missed by over 1 eV, and the worst by 3.9 eV. Sorted afterwards, those with a face that is said to be made neutral by a partly filled plane, or with a warning of a field, did no better than predicting no change, and those with a gap of over 6 eV were about 1.2 eV off. The work and the dipole are unchecked. About a fifth of the library was added after this comparison: most of its magnets, ordered alloys and semimetals, every crystal of over 24 atoms, and those with Pr, Nd or a noble gas.", "properties": {"valence offset": {"bar": "missed, with a mean error in a change of 0.92 eV, against a bar of 0.35 and 1.76 for predicting no change", "least_change_taken_as_resolved": "0.95 eV"}, "conduction offset": {"bar": "missed, with a mean error in a change of 0.70 eV, against a bar of 0.35 and 1.42 for predicting no change", "least_change_taken_as_resolved": "0.95 eV"}}}, "known_limit": "Our DFT code often warns that a k-mesh, which is shifted off Γ, lacks the crystal's symmetry. For 107 bulk crystals with that warning, the HSE06 gaps were within 0.1 eV of VASP's. Its effect on the slabs is untested.", "warnings": ["Nothing tests how far the two crystals would react in time, or whether this interface could be grown. Other faces, endings or oxygen contents can give very different values."], "caution": "Some of these results are doubtful; see the notes after them.", "substrate": {"formula": "Sr3Ti2O7", "space_group": "I4/mmm", "lattice_lengths_A": [3.896, 3.896, 20.329], "face": "(001)", "cells_in_the_ending": 1, "outer_planes_before_relaxing": "SrO, TiO₂ at 2.0 Å", "on_the_relaxed_bare_face": "each element's outermost atom lies at a depth of 0.0 Å for O, 0.2 Å for Sr and 1.9 Å for Ti", "hse06_gap_eV": 3.45, "r2scan_rvv10_gap_without_spin_orbit_coupling_eV": 2.35, "spin_orbit_coupling_included": true, "bare_ionisation_energy_eV": 4.77, "bare_electron_affinity_eV": 1.31}, "film": {"formula": "Ar", "space_group": "Fm-3m", "lattice_lengths_A": [5.176, 5.176, 5.176], "face": "(100)", "cells_in_the_ending": 1, "outer_planes_before_relaxing": "Ar, Ar at 2.6 Å", "note": "The lattice lengths are the unstrained crystal's, and the bare levels the strained film's.", "hse06_gap_eV": 10.41, "r2scan_rvv10_gap_without_spin_orbit_coupling_eV": 9.53, "spin_orbit_coupling_included": false, "bare_ionisation_energy_eV": 10.88, "bare_electron_affinity_eV": 0.47}, "fit": "5 cells of Ar(100) on 4 of Sr₃Ti₂O₇(001), with [031] along [010], in 60.7 Å² and 131 atoms; the film is strained by −4.8% and −4.8% in the plane and +8.1% along its normal", "values": {"valence_offset_eV": -6.31, "conduction_offset_eV": 0.65, "work_of_separation_J_per_m2": 0.19, "shortest_distance_across_A": 3.36, "interface_dipole_eV": -0.19, "alignment": "straddling (type I), with the lower conduction edge in Sr₃Ti₂O₇ and the higher valence edge in Sr₃Ti₂O₇"}, "standard_errors": {}, "definitions": {"valence_offset_eV": "The film's valence edge less the substrate's.", "conduction_offset_eV": "The film's conduction edge less the substrate's.", "work_of_separation_J_per_m2": "The energy to part the interface into two relaxed slabs, with the film still strained.", "shortest_distance_across_A": "The shortest distance between an atom of the substrate and one of the film.", "interface_dipole_eV": "How far joining raises the film's levels against the substrate's, from where a common vacuum level puts them."}, "search": ["the learned potential PET-MAD, with D3's dispersion, relaxed 32 placings, and has a work of separation of 0.14 J/m² for this one", "Sr₃Ti₂O₇ ends, before relaxing and in one cell of its face, in SrO, TiO₂ at 2.0 Å"], "other_endings": [], "bonding": "shortest distance across 3.36 Å (Ar–Sr, the film's atom first); contacts within 1.17 times their covalent radii and 0.7 Å of both atoms' shortest: Ar–Sr 1.6 per nm² at 3.36 Å", "structure": {"cell_A": [[7.792, 0.0, 0.0], [0.0, 7.792, 0.0], [0.0, 0.0, 51.84]], "symbols": "O Sr Ti O O Sr O O O Ti Sr O O Sr Ti O O Sr O O O Ti Sr O O Sr Ti O O Sr O O O Ti Sr O O Sr Ti O O Sr O O O Ti Sr O O Sr Ti O O Sr O O O Ti Sr O O Sr Ti O O Sr O O O Ti Sr O O Sr Ti O O Sr O O O Ti Sr O O Sr Ti O O Sr O O O Ti Sr O Ar Ar Ar Ar Ar Ar Ar Ar Ar Ar Ar Ar Ar Ar Ar Ar Ar Ar Ar Ar Ar Ar Ar Ar Ar Ar Ar Ar Ar Ar Ar Ar Ar Ar Ar", "substrate_atoms": 96, "positions_from_the_learned_potential_A": [[3.89, 3.89, 6.79], [1.96, 1.95, 6.99], [0.01, 0.0, 8.7], [3.89, 1.95, 8.74], [1.95, 3.89, 8.74], [1.95, 1.95, 10.73], [7.79, 7.79, 10.71], [0.0, 1.95, 12.65], [1.95, 0.0, 12.65], [0.0, 0.0, 12.68], [1.95, 1.95, 14.45], [0.0, 0.0, 14.64], [1.95, 1.95, 16.92], [0.0, 0.0, 17.11], [1.95, 1.95, 18.88], [1.95, 3.9, 18.91], [3.9, 1.95, 18.91], [7.78, 7.79, 20.84], [1.95, 1.95, 20.84], [2.01, 0.0, 22.82], [0.0, 1.89, 22.81], [1.93, 1.95, 22.86], [7.77, 0.0, 24.57], [1.94, 1.97, 24.75], [3.89, 7.79, 6.79], [1.96, 5.85, 6.99], [0.01, 3.9, 8.7], [3.89, 5.84, 8.74], [1.95, 7.79, 8.74], [1.95, 5.85, 10.73], [7.79, 3.89, 10.71], [0.0, 5.84, 12.65], [1.95, 3.9, 12.65], [0.0, 3.9, 12.68], [1.95, 5.84, 14.45], [0.0, 3.9, 14.64], [1.95, 5.84, 16.92], [0.0, 3.9, 17.11], [1.95, 5.84, 18.88], [1.95, 7.79, 18.91], [3.9, 5.84, 18.91], [7.79, 3.89, 20.85], [1.95, 5.85, 20.84], [1.88, 3.9, 22.81], [0.01, 5.91, 22.82], [1.93, 5.84, 22.86], [7.78, 3.89, 24.59], [1.97, 5.84, 24.75], [7.79, 3.89, 6.79], [5.85, 1.95, 6.99], [3.9, 0.0, 8.7], [7.79, 1.95, 8.74], [5.84, 3.89, 8.74], [5.85, 1.95, 10.73], [3.89, 7.79, 10.71], [3.9, 1.95, 12.65], [5.84, 0.0, 12.65], [3.9, 0.0, 12.68], [5.84, 1.95, 14.45], [3.9, 0.0, 14.64], [5.84, 1.95, 16.92], [3.9, 0.0, 17.11], [5.84, 1.95, 18.88], [5.84, 3.9, 18.91], [7.79, 1.95, 18.91], [3.89, 7.79, 20.85], [5.84, 1.95, 20.84], [5.78, 7.79, 22.81], [3.9, 2.01, 22.82], [5.83, 1.95, 22.87], [3.89, 7.78, 24.59], [5.85, 1.94, 24.76], [7.79, 7.79, 6.79], [5.85, 5.85, 6.99], [3.9, 3.9, 8.7], [7.79, 5.84, 8.74], [5.84, 7.79, 8.74], [5.85, 5.85, 10.73], [3.89, 3.89, 10.71], [3.9, 5.84, 12.65], [5.84, 3.9, 12.65], [3.9, 3.9, 12.68], [5.84, 5.84, 14.45], [3.9, 3.9, 14.64], [5.84, 5.84, 16.92], [3.9, 3.9, 17.11], [5.84, 5.84, 18.88], [5.84, 7.79, 18.91], [7.79, 5.84, 18.91], [3.89, 3.9, 20.84], [5.85, 5.84, 20.84], [5.91, 3.9, 22.82], [3.9, 5.78, 22.81], [5.83, 5.84, 22.87], [3.87, 3.89, 24.58], [5.85, 5.85, 24.75], [5.05, 6.43, 45.05], [4.27, 4.08, 42.25], [5.05, 6.43, 39.45], [4.27, 4.09, 36.66], [5.05, 6.43, 33.86], [4.15, 4.01, 30.88], [4.86, 6.36, 28.09], [6.61, 3.31, 45.05], [5.83, 0.97, 42.25], [6.61, 3.31, 39.45], [5.83, 0.97, 36.66], [6.61, 3.31, 33.86], [5.7, 0.89, 30.82], [6.51, 3.27, 28.09], [1.94, 4.87, 45.05], [1.16, 2.53, 42.25], [1.94, 4.87, 39.45], [1.16, 2.53, 36.66], [1.94, 4.87, 33.86], [1.03, 2.45, 30.84], [1.85, 4.71, 28.07], [3.5, 1.75, 45.05], [2.72, 7.2, 42.25], [3.49, 1.75, 39.45], [2.72, 7.21, 36.66], [3.49, 1.75, 33.86], [2.58, 7.14, 30.84], [3.4, 1.65, 27.95], [0.38, 0.19, 45.05], [7.39, 5.64, 42.25], [0.38, 0.19, 39.45], [7.39, 5.65, 36.66], [0.38, 0.19, 33.86], [7.27, 5.57, 30.87], [0.22, 0.07, 27.99]], "relaxed_positions_A": [[3.89, 3.89, 6.79], [1.96, 1.95, 6.99], [0.01, 0.0, 8.7], [3.89, 1.95, 8.74], [1.95, 3.89, 8.74], [1.95, 1.95, 10.73], [7.79, 7.79, 10.71], [0.0, 1.95, 12.65], [1.95, 0.0, 12.65], [0.0, 0.0, 12.68], [1.95, 1.95, 14.45], [0.0, 0.0, 14.64], [1.95, 1.95, 16.92], [0.0, 0.0, 17.11], [1.95, 1.95, 18.88], [1.95, 3.9, 18.91], [3.9, 1.95, 18.91], [7.79, 7.79, 20.84], [1.95, 1.95, 20.86], [1.99, 0.0, 22.82], [-0.0, 1.9, 22.82], [1.95, 1.95, 22.86], [7.79, 0.0, 24.57], [1.94, 1.95, 24.78], [3.89, 7.79, 6.79], [1.96, 5.85, 6.99], [0.01, 3.9, 8.7], [3.89, 5.84, 8.74], [1.95, 7.79, 8.74], [1.95, 5.85, 10.73], [7.79, 3.89, 10.71], [0.0, 5.84, 12.65], [1.95, 3.9, 12.65], [0.0, 3.9, 12.68], [1.95, 5.84, 14.45], [0.0, 3.9, 14.64], [1.95, 5.84, 16.92], [0.0, 3.9, 17.11], [1.95, 5.84, 18.88], [1.95, 7.79, 18.91], [3.9, 5.84, 18.91], [7.79, 3.9, 20.84], [1.95, 5.84, 20.86], [1.9, 3.9, 22.82], [0.0, 5.89, 22.82], [1.95, 5.84, 22.86], [7.79, 3.9, 24.58], [1.95, 5.85, 24.78], [7.79, 3.89, 6.79], [5.85, 1.95, 6.99], [3.9, 0.0, 8.7], [7.79, 1.95, 8.74], [5.84, 3.89, 8.74], [5.85, 1.95, 10.73], [3.89, 7.79, 10.71], [3.9, 1.95, 12.65], [5.84, 0.0, 12.65], [3.9, 0.0, 12.68], [5.84, 1.95, 14.45], [3.9, 0.0, 14.64], [5.84, 1.95, 16.92], [3.9, 0.0, 17.11], [5.84, 1.95, 18.88], [5.84, 3.9, 18.91], [7.79, 1.95, 18.91], [3.9, 7.79, 20.84], [5.84, 1.95, 20.86], [5.8, 7.79, 22.82], [3.89, 1.99, 22.82], [5.84, 1.95, 22.86], [3.9, 7.79, 24.58], [5.84, 1.94, 24.78], [7.79, 7.79, 6.79], [5.85, 5.85, 6.99], [3.9, 3.9, 8.7], [7.79, 5.84, 8.74], [5.84, 7.79, 8.74], [5.85, 5.85, 10.73], [3.89, 3.89, 10.71], [3.9, 5.84, 12.65], [5.84, 3.9, 12.65], [3.9, 3.9, 12.68], [5.84, 5.84, 14.45], [3.9, 3.9, 14.64], [5.84, 5.84, 16.92], [3.9, 3.9, 17.11], [5.84, 5.84, 18.88], [5.84, 7.79, 18.91], [7.79, 5.84, 18.91], [3.9, 3.9, 20.84], [5.84, 5.84, 20.86], [5.89, 3.89, 22.82], [3.9, 5.8, 22.82], [5.84, 5.84, 22.86], [3.9, 3.9, 24.58], [5.85, 5.84, 24.77], [4.95, 6.36, 44.69], [4.17, 4.01, 41.89], [4.94, 6.36, 39.1], [4.16, 4.02, 36.3], [4.94, 6.36, 33.5], [4.16, 4.01, 30.78], [4.89, 6.35, 28.02], [6.5, 3.24, 44.69], [5.72, 0.9, 41.89], [6.5, 3.24, 39.1], [5.72, 0.9, 36.3], [6.5, 3.24, 33.5], [5.73, 0.9, 30.76], [6.5, 3.26, 27.95], [1.83, 4.8, 44.69], [1.05, 2.46, 41.89], [1.83, 4.8, 39.1], [1.05, 2.46, 36.3], [1.83, 4.8, 33.5], [1.05, 2.45, 30.77], [1.83, 4.73, 28.01], [3.39, 1.68, 44.69], [2.61, 7.13, 41.89], [3.39, 1.68, 39.1], [2.61, 7.14, 36.3], [3.39, 1.68, 33.5], [2.6, 7.14, 30.77], [3.42, 1.66, 27.91], [0.27, 0.12, 44.69], [7.28, 5.57, 41.89], [0.27, 0.12, 39.1], [7.28, 5.58, 36.3], [0.27, 0.12, 33.5], [7.28, 5.58, 30.77], [0.26, 0.09, 27.92]], "largest_force_eV_per_A": 0.037}, "notes_on_the_results": {"warnings": ["Alone, the slab of Ar has rearranged, moving an atom of Ar by 2.0 Å. Its bare levels are that slab's, and the work is measured against it."]}, "run_times": ["structure search with the learned potential PET-MAD and D3 (131 atoms): 337 s on 16 vCPUs (AMD EPYC).", "r²SCAN+rVV10 potentials and edges of a bulk crystal in our DFT code, 2 runs (1 to 12 atoms): 9 s each on 16 vCPUs (AMD EPYC, Intel Xeon).", "HSE06 band edges of a bulk crystal in our DFT code, 2 runs (1 to 12 atoms): 5 to 14 s each on 16 vCPUs (AMD EPYC).", "r²SCAN+rVV10 relaxation of a slab in our DFT code, 3 runs (35 to 131 atoms): 14 to 412 s each on 16 vCPUs (AMD EPYC, Intel Xeon).", "r²SCAN+rVV10 single point of a slab in our DFT code, 3 runs (35 to 131 atoms): 18 to 152 s each on 16 vCPUs (AMD EPYC)."]}